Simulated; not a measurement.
{"series": "added Br, on bare TiN(100)", "what_changes": "the coverage", "about": "These values are gathered from the members' own records, and the series may have further members that aren't given here. A pair of members is compared in the methods that have both. The methods disagree on it if two put it in opposite orders, each by more than any stated margin, and it's otherwise too close to tell if one is within that margin. Signs are counted likewise. A percentage is null where the mean size is within the margin. Agreement between methods doesn't show that they're right.", "quantities": [{"quantity": "the mean energy of 1/2 Br₂(g) → Br(surface), in eV", "methods_and_checks": ["r²SCAN+rVV10, on the lowest structures that a search on learned potentials and DFT's relaxations found. A mean or a change counts from the starting surface. RPBE and rev-vdW-DF2 are single points on the r²SCAN+rVV10 structures and lattice, and of those only rev-vdW-DF2 has dispersion. The cell keeps the untreated lattice, so a modified layer can be strained. Energies have no zero-point, thermal or spin–orbit terms, and none is a barrier. These values haven't been checked against measurements."], "members": [{"member": "1.4 per nm², or 1/8 for each (1×1) cell of the unreconstructed face", "note": "The added atoms lie on the surface, and break none of its back bonds.", "r²SCAN+rVV10": -2.54, "RPBE": -1.92, "rev-vdW-DF2": -2.2}, {"member": "2.8 per nm², or 1/4 for each (1×1) cell of the unreconstructed face", "note": "The added atoms lie on the surface, and break none of its back bonds.", "r²SCAN+rVV10": -2.4, "RPBE": -1.78, "rev-vdW-DF2": -2.08}, {"member": "5.6 per nm², or 1/2 for each (1×1) cell of the unreconstructed face", "note": "The added atoms lie on the surface, and break none of its back bonds.", "r²SCAN+rVV10": -2.28, "RPBE": -1.59, "rev-vdW-DF2": -1.98}, {"member": "8.4 per nm², or 3/4 for each (1×1) cell of the unreconstructed face", "note": "The added atoms lie on the surface, and break none of its back bonds.", "r²SCAN+rVV10": -1.9, "RPBE": -1.12, "rev-vdW-DF2": -1.64}, {"member": "11.2 per nm², or 1 for each (1×1) cell of the unreconstructed face", "note": "Back bonds broken in the cell: 5. Added atoms that lie beneath a neighbour: 2. Atoms other than H, N, O, S and halogens that lie over 1.2 Å from the starting places that they best match: 1 Ti (up to 6.4 Å; 1 lifted by over 1.5 Å, and at most 4.5).", "r²SCAN+rVV10": -1.61, "RPBE": -1.05, "rev-vdW-DF2": -1.36}, {"member": "16.8 per nm², or 3/2 for each (1×1) cell of the unreconstructed face", "note": "Back bonds broken in the cell: 10. Added atoms that lie beneath a neighbour: 6. Atoms other than H, N, O, S and halogens that lie over 1.2 Å from the starting places that they best match: 2 Ti (up to 6.9 Å; 2 lifted by over 1.5 Å, and at most 6.4). Its own record lists a doubt.", "r²SCAN+rVV10": -1.34, "RPBE": -0.8, "rev-vdW-DF2": -1.1}], "agreement": {"margin": 0.03, "all methods": {"on_each_member's_sign": {"agree": 6, "disagree": 0}, "on_each_pair's_order": {"agree": 15, "disagree": 0}}, "RPBE against r²SCAN+rVV10": {"on_each_member's_sign": {"agree": 6, "disagree": 0}, "on_each_pair's_order": {"agree": 15, "disagree": 0}, "mean_difference": 0.635, "mean_absolute_difference_as_percent_of_the_mean_size": 31.6, "mean_absolute_difference_in_changes_between_members_as_percent_of_their_mean_size": 18.2}, "rev-vdW-DF2 against r²SCAN+rVV10": {"on_each_member's_sign": {"agree": 6, "disagree": 0}, "on_each_pair's_order": {"agree": 15, "disagree": 0}, "mean_difference": 0.285, "mean_absolute_difference_as_percent_of_the_mean_size": 14.2, "mean_absolute_difference_in_changes_between_members_as_percent_of_their_mean_size": 8.6}}}, {"quantity": "the change of the work function, in eV", "methods_and_checks": [{"for": ["1.4 per nm², or 1/8 for each (1×1) cell of the unreconstructed face", "2.8 per nm², or 1/4 for each (1×1) cell of the unreconstructed face", "5.6 per nm², or 1/2 for each (1×1) cell of the unreconstructed face", "8.4 per nm², or 3/4 for each (1×1) cell of the unreconstructed face"], "about": "r²SCAN+rVV10, on the lowest structures that a search on learned potentials and DFT's relaxations found. A mean or a change counts from the starting surface. RPBE and rev-vdW-DF2 are single points on the r²SCAN+rVV10 structures and lattice, and of those only rev-vdW-DF2 has dispersion. The cell keeps the untreated lattice, so a modified layer can be strained. Energies have no zero-point, thermal or spin–orbit terms, and none is a barrier. These values haven't been checked against measurements."}, {"for": ["11.2 per nm², or 1 for each (1×1) cell of the unreconstructed face", "16.8 per nm², or 3/2 for each (1×1) cell of the unreconstructed face"], "about": "r²SCAN+rVV10, on the lowest structures that a search on learned potentials and DFT's relaxations found. A mean or a change counts from the starting surface. RPBE and rev-vdW-DF2 are single points on the r²SCAN+rVV10 structures and lattice, and of those only rev-vdW-DF2 has dispersion. The cell keeps the untreated lattice, so a modified layer can be strained. Energies have no zero-point, thermal or spin–orbit terms, and none is a barrier. These values haven't been checked against measurements. A rebuilt layer's shift of levels depends on the structure that its search ended in, which all the methods share. In 76 such layers a second search moved it by a mean 22% (0.24 eV) in r²SCAN+rVV10, and by up to 2 eV, with a change of sign. It moved 78 plain overlayers' shifts by a mean 4%, and seven of those by 0.05 to 0.5 eV."}], "members": [{"member": "1.4 per nm², or 1/8 for each (1×1) cell of the unreconstructed face", "r²SCAN+rVV10": 1.57, "RPBE": 1.57, "rev-vdW-DF2": 1.43}, {"member": "2.8 per nm², or 1/4 for each (1×1) cell of the unreconstructed face", "r²SCAN+rVV10": 2.5, "RPBE": 2.48, "rev-vdW-DF2": 2.26}, {"member": "5.6 per nm², or 1/2 for each (1×1) cell of the unreconstructed face", "r²SCAN+rVV10": 2.99, "RPBE": 2.92, "rev-vdW-DF2": 2.64}, {"member": "8.4 per nm², or 3/4 for each (1×1) cell of the unreconstructed face", "r²SCAN+rVV10": 2.98, "RPBE": 2.85, "rev-vdW-DF2": 2.58}, {"member": "11.2 per nm², or 1 for each (1×1) cell of the unreconstructed face", "r²SCAN+rVV10": 3.02, "RPBE": 2.94, "rev-vdW-DF2": 2.64}, {"member": "16.8 per nm², or 3/2 for each (1×1) cell of the unreconstructed face", "note": "Its own record lists a doubt.", "r²SCAN+rVV10": 2.67, "RPBE": 2.63, "rev-vdW-DF2": 2.33}], "agreement": {"margin": 0.03, "all methods": {"on_each_member's_sign": {"agree": 6, "disagree": 0}, "on_each_pair's_order": {"agree": 13, "disagree": 0, "too_close_to_tell": 2}}, "RPBE against r²SCAN+rVV10": {"on_each_member's_sign": {"agree": 6, "disagree": 0}, "on_each_pair's_order": {"agree": 13, "disagree": 0, "too_close_to_tell": 2}, "mean_difference": -0.0567, "mean_absolute_difference_as_percent_of_the_mean_size": 2.2, "mean_absolute_difference_in_changes_between_members_as_percent_of_their_mean_size": 9.5}, "rev-vdW-DF2 against r²SCAN+rVV10": {"on_each_member's_sign": {"agree": 6, "disagree": 0}, "on_each_pair's_order": {"agree": 13, "disagree": 0, "too_close_to_tell": 2}, "mean_difference": -0.308, "mean_absolute_difference_as_percent_of_the_mean_size": 11.8, "mean_absolute_difference_in_changes_between_members_as_percent_of_their_mean_size": 19.2}}}, {"quantity": "the energy to take off TiBr(g), in eV", "methods_and_checks": ["r²SCAN+rVV10. Each value is one local removal from the lowest structure that a search found, with ligands from within 5 Å. What stays behind was only relaxed, so a value is an upper bound, and can jump by several eV between members with the atom that was within reach and how well its hole heals. All the methods share those structures, so their agreement doesn't make such a jump a trend in etching. None has been checked against a measurement. RPBE and rev-vdW-DF2 are single points on the r²SCAN+rVV10 structures and lattice, and of those only rev-vdW-DF2 has dispersion. The cell keeps the untreated lattice, so a modified layer can be strained. Energies have no zero-point, thermal or spin–orbit terms, and none is a barrier."], "members": [{"member": "1.4 per nm², or 1/8 for each (1×1) cell of the unreconstructed face", "note": "Bonds cut: 5 Ti–N. It had 1 of its 1 ligand already.", "r²SCAN+rVV10": 7.88, "RPBE": 6.93, "rev-vdW-DF2": 8.24}, {"member": "2.8 per nm², or 1/4 for each (1×1) cell of the unreconstructed face", "note": "Bonds cut: 5 Ti–N. It had 1 of its 1 ligand already.", "r²SCAN+rVV10": 7.71, "RPBE": 6.73, "rev-vdW-DF2": 8.09}, {"member": "5.6 per nm², or 1/2 for each (1×1) cell of the unreconstructed face", "note": "Bonds cut: 5 Ti–N. It had 1 of its 1 ligand already.", "r²SCAN+rVV10": 7.68, "RPBE": 6.42, "rev-vdW-DF2": 8.08}, {"member": "8.4 per nm², or 3/4 for each (1×1) cell of the unreconstructed face", "note": "Bonds cut: 5 Ti–N. It had 1 of its 1 ligand already.", "r²SCAN+rVV10": 6.79, "RPBE": 5.24, "rev-vdW-DF2": 7.27}], "agreement": {"margin": 0.03, "all methods": {"on_each_member's_sign": {"agree": 4, "disagree": 0}, "on_each_pair's_order": {"agree": 5, "disagree": 0, "too_close_to_tell": 1}}, "RPBE against r²SCAN+rVV10": {"on_each_member's_sign": {"agree": 4, "disagree": 0}, "on_each_pair's_order": {"agree": 5, "disagree": 0, "too_close_to_tell": 1}, "mean_difference": -1.18, "mean_absolute_difference_as_percent_of_the_mean_size": 15.8, "mean_absolute_difference_in_changes_between_members_as_percent_of_their_mean_size": 63.0}, "rev-vdW-DF2 against r²SCAN+rVV10": {"on_each_member's_sign": {"agree": 4, "disagree": 0}, "on_each_pair's_order": {"agree": 5, "disagree": 0, "too_close_to_tell": 1}, "mean_difference": 0.405, "mean_absolute_difference_as_percent_of_the_mean_size": 5.4, "mean_absolute_difference_in_changes_between_members_as_percent_of_their_mean_size": 11.5}}}, {"quantity": "the energy to take off TiBr₄(g), in eV", "methods_and_checks": ["r²SCAN+rVV10. Each value is one local removal from the lowest structure that a search found, with ligands from within 5 Å. What stays behind was only relaxed, so a value is an upper bound, and can jump by several eV between members with the atom that was within reach and how well its hole heals. All the methods share those structures, so their agreement doesn't make such a jump a trend in etching. None has been checked against a measurement. RPBE and rev-vdW-DF2 are single points on the r²SCAN+rVV10 structures and lattice, and of those only rev-vdW-DF2 has dispersion. The cell keeps the untreated lattice, so a modified layer can be strained. Energies have no zero-point, thermal or spin–orbit terms, and none is a barrier."], "members": [{"member": "5.6 per nm², or 1/2 for each (1×1) cell of the unreconstructed face", "note": "Bonds cut: 4 Ti–Br and 5 Ti–N. It had none of its 4 ligands, and took 4 from other atoms.", "r²SCAN+rVV10": 5.5, "RPBE": 3.0, "rev-vdW-DF2": 5.03}, {"member": "8.4 per nm², or 3/4 for each (1×1) cell of the unreconstructed face", "note": "Bonds cut: 5 Ti–N and 3 Ti–Br. It had 1 of its 4 ligands, and took 3 from other atoms.", "r²SCAN+rVV10": 3.12, "RPBE": -0.13, "rev-vdW-DF2": 2.9}, {"member": "11.2 per nm², or 1 for each (1×1) cell of the unreconstructed face", "note": "Bonds cut: 2 Ti–Br. It had 4 of its 4 ligands already.", "r²SCAN+rVV10": 0.49, "RPBE": -1.21, "rev-vdW-DF2": 0.35}, {"member": "16.8 per nm², or 3/2 for each (1×1) cell of the unreconstructed face", "note": "Bonds cut: 2 Ti–Br. It had 4 of its 4 ligands already. Its own record lists a doubt.", "r²SCAN+rVV10": 0.73, "RPBE": -0.79, "rev-vdW-DF2": 0.57}], "agreement": {"margin": 0.03, "all methods": {"on_each_member's_sign": {"agree": 1, "disagree": 3}, "on_each_pair's_order": {"agree": 6, "disagree": 0}}, "RPBE against r²SCAN+rVV10": {"on_each_member's_sign": {"agree": 1, "disagree": 3}, "on_each_pair's_order": {"agree": 6, "disagree": 0}, "mean_difference": -2.24, "mean_absolute_difference_as_percent_of_the_mean_size": 91.2, "mean_absolute_difference_in_changes_between_members_as_percent_of_their_mean_size": 34.4}, "rev-vdW-DF2 against r²SCAN+rVV10": {"on_each_member's_sign": {"agree": 4, "disagree": 0}, "on_each_pair's_order": {"agree": 6, "disagree": 0}, "mean_difference": -0.247, "mean_absolute_difference_as_percent_of_the_mean_size": 10.1, "mean_absolute_difference_in_changes_between_members_as_percent_of_their_mean_size": 6.0}}}, {"quantity": "the energy to take off TiBr₃(g), in eV", "methods_and_checks": ["r²SCAN+rVV10. Each value is one local removal from the lowest structure that a search found, with ligands from within 5 Å. What stays behind was only relaxed, so a value is an upper bound, and can jump by several eV between members with the atom that was within reach and how well its hole heals. All the methods share those structures, so their agreement doesn't make such a jump a trend in etching. None has been checked against a measurement. RPBE and rev-vdW-DF2 are single points on the r²SCAN+rVV10 structures and lattice, and of those only rev-vdW-DF2 has dispersion. The cell keeps the untreated lattice, so a modified layer can be strained. Energies have no zero-point, thermal or spin–orbit terms, and none is a barrier."], "members": [{"member": "11.2 per nm², or 1 for each (1×1) cell of the unreconstructed face", "note": "Bonds cut: 2 Ti–Br. It had 3 of its 3 ligands already.", "r²SCAN+rVV10": 1.82, "RPBE": 0.82, "rev-vdW-DF2": 1.9}, {"member": "16.8 per nm², or 3/2 for each (1×1) cell of the unreconstructed face", "note": "Bonds cut: 2 Ti–Br. It had 3 of its 3 ligands already. Its own record lists a doubt.", "r²SCAN+rVV10": 1.87, "RPBE": 0.61, "rev-vdW-DF2": 1.94}], "agreement": {"margin": 0.03, "all methods": {"on_each_member's_sign": {"agree": 2, "disagree": 0}, "on_each_pair's_order": {"agree": 0, "disagree": 1}}, "RPBE against r²SCAN+rVV10": {"on_each_member's_sign": {"agree": 2, "disagree": 0}, "on_each_pair's_order": {"agree": 0, "disagree": 1}, "mean_difference": -1.13, "mean_absolute_difference_as_percent_of_the_mean_size": 61.2, "mean_absolute_difference_in_changes_between_members_as_percent_of_their_mean_size": 520.0}, "rev-vdW-DF2 against r²SCAN+rVV10": {"on_each_member's_sign": {"agree": 2, "disagree": 0}, "on_each_pair's_order": {"agree": 1, "disagree": 0}, "mean_difference": 0.075, "mean_absolute_difference_as_percent_of_the_mean_size": 4.1, "mean_absolute_difference_in_changes_between_members_as_percent_of_their_mean_size": 20.0}}}]}